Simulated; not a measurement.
{"material": "amorphous Al₇₁Si₂₉ oxide", "family": "silicate, aluminate and oxynitride glasses", "design": {"Al": 71, "Mg": 0, "Sr": 0, "La": 0, "Y": 0, "Sc": 0, "Ta": 0, "Ti": 0, "nitrogen": 0}, "nominal_atomic_percent": {"Al": 26.84, "Si": 10.96, "O": 62.19}, "method": "One small cell of this glass, which a learned potential quenched from the melt. r²SCAN in the DFT code relaxed the atoms without spin, in a cell whose volume the potential had set, and HSE06 was run on the result. A gap lies between a cell's highest filled and lowest empty levels at Γ, so tail and defect states count. The formation energy is from the elements' crystals and O₂ and N₂ molecules, with no correction. The quench is many orders of magnitude faster than any real melt's, and the glass has no hydrogen or pores, so a deposited film may be denser or lighter. This composition may crystallise or unmix when it is really melted.", "check_against_measurements": "None of these values has been checked against measurements.", "atoms_in_the_cell": {"Al": 22, "O": 51, "Si": 9}, "shows_crystalline_order": false, "formation_energy_ev_per_atom": -3.05, "r2scan_gap_ev": 4.05, "hse06_gap_ev": 5.144, "relaxation": {"converged": true, "steps": 5, "energy_change_ev": -0.077, "largest_force_left_ev_per_angstrom": 0.026}, "structure_from_the_learned_potential": {"cubic_cell_side_angstrom": 10.066, "positions_angstrom": {"Al": [[4.957, 0.736, 4.763], [2.389, 9.334, 9.564], [3.391, 5.04, 9.269], [4.75, 8.499, 7.109], [4.071, 7.667, 1.168], [7.835, 1.169, 5.799], [4.596, 7.94, 4.133], [4.428, 5.626, 6.218], [2.695, 0.083, 2.641], [7.69, 8.748, 7.854], [0.28, 4.385, 9.54], [0.938, 0.433, 5.468], [5.047, 2.531, 9.056], [9.66, 9.831, 2.689], [6.315, 6.012, 8.443], [9.602, 3.03, 1.995], [0.551, 7.4, 0.683], [2.392, 2.342, 0.388], [7.306, 5.068, 5.414], [3.296, 2.829, 6.025], [4.134, 2.955, 2.84], [3.361, 0.748, 7.576]], "O": [[1.203, 8.067, 9.11], [8.649, 1.512, 2.467], [1.772, 4.715, 8.796], [4.022, 9.639, 3.757], [8.427, 4.197, 1.511], [2.232, 1.393, 6.237], [8.685, 8.882, 3.717], [5.597, 4.993, 5.178], [3.738, 7.051, 2.876], [4.704, 0.035, 6.338], [1.782, 6.025, 4.336], [4.21, 7.376, 5.799], [6.476, 3.456, 9.087], [2.87, 9.066, 1.194], [8.098, 6.774, 2.209], [5.187, 0.89, 9.588], [4.155, 2.384, 7.507], [1.171, 0.129, 3.646], [5.842, 2.658, 2.445], [2.948, 4.587, 6.072], [3.031, 1.721, 1.987], [7.353, 5.039, 7.269], [3.774, 3.39, 9.982], [9.06, 7.685, 7.849], [9.613, 5.978, 0.154], [1.49, 6.411, 1.789], [8.113, 6.485, 4.838], [8.169, 3.685, 4.745], [1.239, 6.582, 6.835], [9.597, 1.607, 5.383], [0.14, 8.976, 1.309], [3.488, 9.088, 8.193], [7.454, 9.594, 9.357], [6.592, 0.298, 1.709], [7.403, 2.4, 6.916], [3.254, 4.448, 2.754], [6.183, 7.683, 7.752], [0.417, 3.239, 3.47], [0.451, 4.173, 5.898], [6.69, 1.083, 4.312], [0.767, 3.053, 0.688], [3.673, 6.364, 0.204], [4.65, 5.459, 7.975], [2.327, 1.015, 9.226], [0.881, 9.181, 6.606], [4.109, 2.299, 4.542], [5.414, 8.482, 0.541], [6.235, 7.962, 3.753], [9.119, 3.617, 8.624], [7.661, 9.709, 6.459], [6.99, 5.952, 10.016]], "Si": [[2.517, 5.861, 2.874], [8.165, 5.703, 0.996], [6.943, 1.505, 2.682], [6.177, 9.843, 0.214], [1.496, 5.399, 5.794], [7.787, 7.531, 3.658], [0.536, 7.892, 7.532], [9.692, 3.23, 4.855], [7.663, 3.533, 8.002]]}}, "structure_relaxed_by_dft": {"cubic_cell_side_angstrom": 10.066, "positions_angstrom": {"Al": [[4.975, 0.736, 4.768], [2.375, 9.326, 9.57], [3.388, 5.039, 9.27], [4.75, 8.492, 7.113], [4.079, 7.656, 1.171], [7.84, 1.155, 5.831], [4.615, 7.926, 4.126], [4.438, 5.623, 6.213], [2.703, 0.075, 2.637], [7.696, 8.733, 7.865], [0.269, 4.398, 9.513], [0.932, 0.426, 5.466], [5.062, 2.526, 9.087], [9.651, 9.831, 2.677], [6.315, 5.997, 8.446], [9.589, 3.066, 1.996], [0.516, 7.415, 0.696], [2.379, 2.35, 0.384], [7.306, 5.08, 5.401], [3.3, 2.823, 6.034], [4.142, 2.964, 2.826], [3.362, 0.744, 7.596]], "O": [[1.197, 8.058, 9.103], [8.657, 1.531, 2.474], [1.777, 4.703, 8.79], [4.034, 9.64, 3.758], [8.401, 4.224, 1.538], [2.237, 1.385, 6.236], [8.712, 8.887, 3.732], [5.596, 5.011, 5.157], [3.743, 7.04, 2.88], [4.724, 0.04, 6.349], [1.758, 6.009, 4.32], [4.213, 7.376, 5.796], [6.456, 3.504, 9.084], [2.864, 9.052, 1.196], [8.128, 6.831, 2.184], [5.217, 0.888, 9.614], [4.159, 2.374, 7.519], [1.169, 0.13, 3.638], [5.843, 2.638, 2.441], [2.95, 4.584, 6.054], [3.024, 1.717, 1.982], [7.345, 5.036, 7.253], [3.769, 3.387, 9.991], [9.059, 7.658, 7.835], [9.609, 5.98, 0.147], [1.463, 6.426, 1.797], [8.13, 6.481, 4.815], [8.163, 3.682, 4.747], [1.234, 6.586, 6.814], [9.593, 1.603, 5.383], [0.13, 9.016, 1.276], [3.483, 9.09, 8.197], [7.469, 9.574, 9.367], [6.631, 0.266, 1.733], [7.378, 2.373, 6.944], [3.242, 4.448, 2.728], [6.184, 7.675, 7.752], [0.423, 3.244, 3.468], [0.441, 4.168, 5.891], [6.704, 1.081, 4.321], [0.759, 3.082, 0.691], [3.664, 6.358, 0.211], [4.638, 5.458, 7.969], [2.322, 1.008, 9.234], [0.87, 9.184, 6.612], [4.113, 2.297, 4.54], [5.417, 8.475, 0.557], [6.251, 7.969, 3.75], [9.104, 3.608, 8.62], [7.692, 9.683, 6.463], [6.982, 5.983, 10.023]], "Si": [[2.502, 5.871, 2.865], [8.161, 5.728, 0.998], [6.955, 1.493, 2.69], [6.198, 9.831, 0.235], [1.487, 5.391, 5.781], [7.809, 7.543, 3.655], [0.526, 7.887, 7.525], [9.682, 3.225, 4.845], [7.645, 3.539, 7.996]]}}, "run_times": ["a learned potential's quench at 7 K/ps in LAMMPS, 4 melts to a run, 4 runs (402 atoms): 4,842 to 4,930 s each on 4 vCPUs (AMD EPYC).", "a learned potential's quench of 6 small cells in LAMMPS (82 atoms): 234 s on 4 vCPUs (Intel Xeon).", "r²SCAN relaxation, 6 runs (82 atoms): 10 to 29 s each on 16 vCPUs (AMD EPYC, Intel Xeon).", "r²SCAN single point, 6 runs (82 atoms): 5 to 12 s each on 16 vCPUs (AMD EPYC, Intel Xeon).", "HSE06 single point, 6 runs (82 atoms): 11 to 30 s each on 16 vCPUs (AMD EPYC, Intel Xeon)."]}